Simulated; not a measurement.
{"formula": "BaNbF7", "space_group": "Pa-3", "property": "effective masses", "method": {"name": "r²SCAN without spin–orbit coupling or phonons, as the bare bands' conductivity masses, averaged over each edge's carriers at 300 K", "program": "The DFT code and BoltzTraP2 26.3.1"}, "notes": ["The distance to the next band is the least at one k-point, among the states within 0.1 eV of the edge.", "A density-of-states mass gives the effective density of states at 300 K, and can lie under the conductivity mass where a band isn't parabolic.", "Values are capped at 50 mₑ. A heavier mass is only rough, and the interpolation's noise can make it far too light.", "Coordinates of k are in the reciprocal axes of the conventional cell.", "The remaining notes are on the crystal's structure and ground state.", "The gap of a halide in r²SCAN is typically 25 to 35% too narrow, by our tests."], "caution": "Some of these results are doubtful; see the notes after them.", "structure": {"cell": {"a": 9.902}, "sites": [["Ba", "4a", 0, 0, 0], ["Ba", "4b", 0.5, 0.5, 0.5], ["Nb", "8c", 0.2231, 0.2231, 0.2231], ["F", "8c", 0.3352, 0.3352, 0.3352], ["F", "24d", 0.0522, 0.117, 0.2555], ["F", "24d", 0.1001, 0.1355, 0.7738]], "relaxed_in": "r²SCAN", "starting_structure": "a guess, made by putting other elements into another crystal's structure, and relaxing or resizing it with learned potentials"}, "values": {"electron_mass_mₑ": 45, "electron_density_of_states_mass_mₑ": 29, "effective_density_of_conduction_states_at_300_K_per_cm3": 4e+21, "conduction_bottom_at": "near k = (0.39, 0, 0)", "distance_to_the_next_conduction_band_eV": 0.0, "hole_mass_mₑ": "over 50", "hole_density_of_states_mass_mₑ": "over 50", "valence_top_at": "near k = (0.39, 0, 0)", "distance_to_the_next_valence_band_eV": 0.0}, "ground_state": {"method": "r²SCAN", "program": "dft", "energy_above_hull_meV_per_atom": 0, "magnetic_order": "none"}, "notes_on_the_results": {"notes": ["Holes, whose edge lies at a point near k = (0.39, 0, 0): 130 mₑ in all directions. Their density-of-states mass, with all bands and valleys, is 52 mₑ. Two bands meet at the edge, to within 5 meV.", "The interpolation failed our checks on a uniform k-mesh of 54 points, so these masses are from one of 250, with any finer points near the band edges.", "A check of the slopes at some points suggests that the interpolation makes the electrons about 8% too heavy.", "A check of the slopes at some points suggests that the interpolation makes the holes about 12% too heavy."], "on_the_method": {"known_error": "We have no test on bands as narrow as its electrons' and holes', whose masses depend strongly on the functional, and whose real carriers often hop as small polarons."}}, "run_times": {"this_property": ["r²SCAN single point with band energies, 14 runs (72 atoms, 3×3×3 k-mesh): from 7 s (bands at 2 k-points) to 3.3 min (bands at 160 k-points) on 16 vCPUs, summing to 17 min.", "BoltzTraP2, band interpolation and Boltzmann transport, 2 runs (72 atoms, 56 bands): 7 s (77 irreducible k-points) and 9 s (19 irreducible k-points) on 4 vCPUs (AMD EPYC).", "Together these used 4.5 vCPU-hours."]}}